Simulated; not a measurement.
{"material": "F-43m ZnSe(110) on P2₁/m HfS₃(001)", "family": "junctions of semiconductors and insulators", "design": {"substrate": "HfS3", "film": "ZnSe", "fit": 1}, "method": "One abrupt interface between two stoichiometric slabs in vacuum, at 0 K, with the film strained to the substrate. Indices are on the axes of each space group's standard setting. Each crystal was relaxed beforehand in r²SCAN+rVV10 in VASP. The learned potential PET-MAD ranked its faces and endings, and with D3 chose the arrangement, and but for magnetic metals and some other magnets set the film's thinning and inner displacements and each slab's far face, which DFT holds as they are. r²SCAN+rVV10 in our DFT code (PAW, 480 eV, dipole correction) relaxed up to 6 Å on each side of the interface, and the same atoms of each slab alone, for up to three pairs of endings. The values are those of the pair with the highest work of separation less the cost of its two cuts, which is the potential's less what the bare slabs gain in DFT. Band edges are those of the unstrained bulk crystals in HSE06, plus any spin–orbit shift from r²SCAN in VASP, lined up by the atoms' potentials in each slab's middle, and followed to the interface along any field there.", "check_against_measurements": {"summary": "The valence offsets were compared with published measurements on 103 pairs, whatever face was measured, and the conduction offsets on 40, many of them derived from measured gaps. They were 0.91 and 0.93 eV off (root mean square). Half of the valence offsets were within 0.38 eV, but 19 missed by over 1 eV, and the worst by 3.9 eV. Sorted afterwards, those with a face that is said to be made neutral by a partly filled plane, or with a warning of a field, did no better than predicting no change, and those with a gap of over 6 eV were about 1.2 eV off. The work and the dipole are unchecked. About a fifth of the library was added after this comparison: most of its magnets, ordered alloys and semimetals, every crystal of over 24 atoms, and those with Pr, Nd or a noble gas.", "properties": {"valence offset": {"bar": "missed, with a mean error in a change of 0.92 eV, against a bar of 0.35 and 1.76 for predicting no change", "least_change_taken_as_resolved": "0.95 eV"}, "conduction offset": {"bar": "missed, with a mean error in a change of 0.70 eV, against a bar of 0.35 and 1.42 for predicting no change", "least_change_taken_as_resolved": "0.95 eV"}}}, "known_limit": "Our DFT code often warns that a k-mesh, which is shifted off Γ, lacks the crystal's symmetry. For 107 bulk crystals with that warning, the HSE06 gaps were within 0.1 eV of VASP's. Its effect on the slabs is untested.", "warnings": ["Nothing tests how far the two crystals would react in time, or whether this interface could be grown. Other faces, endings or oxygen contents can give very different values."], "substrate": {"formula": "HfS3", "space_group": "P2_1/m", "lattice_lengths_A": [5.096, 3.591, 8.996], "face": "(001)", "cells_in_the_ending": 1, "outer_planes_before_relaxing": "S₂, Hf at 1.6 Å, S at 2.5 Å", "on_the_relaxed_bare_face": "each element's outermost atom lies at a depth of 0.0 Å for S and 1.6 Å for Hf", "hse06_gap_eV": 1.94, "r2scan_rvv10_gap_without_spin_orbit_coupling_eV": 1.41, "spin_orbit_coupling_included": true, "bare_ionisation_energy_eV": 6.55, "bare_electron_affinity_eV": 4.61}, "film": {"formula": "ZnSe", "space_group": "F-43m", "lattice_lengths_A": [5.645, 5.645, 5.645], "face": "(110)", "cells_in_the_ending": 1, "outer_planes_before_relaxing": "ZnSe, ZnSe at 2.0 Å", "on_the_relaxed_bare_face": "each element's outermost atom lies at a depth of 0.0 Å for Se and 0.6 Å for Zn", "note": "The lattice lengths are the unstrained crystal's, and the bare levels the strained film's.", "hse06_gap_eV": 2.34, "r2scan_rvv10_gap_without_spin_orbit_coupling_eV": 1.87, "spin_orbit_coupling_included": true, "bare_ionisation_energy_eV": 6.16, "bare_electron_affinity_eV": 3.82}, "fit": "3 cells of ZnSe(110) on 4 of HfS₃(001), with [1-1-2] along [010], in 73.2 Å² and 156 atoms; the film is strained by +4.2% and +3.9% in the plane and −2.4% along its normal", "values": {"valence_offset_eV": 0.48, "conduction_offset_eV": 0.89, "work_of_separation_J_per_m2": 0.21, "shortest_distance_across_A": 3.42, "interface_dipole_eV": 0.1, "alignment": "staggered (type II), with the lower conduction edge in HfS₃ and the higher valence edge in ZnSe"}, "standard_errors": {}, "definitions": {"valence_offset_eV": "The film's valence edge less the substrate's.", "conduction_offset_eV": "The film's conduction edge less the substrate's.", "work_of_separation_J_per_m2": "The energy to part the interface into two relaxed slabs, with the film still strained.", "shortest_distance_across_A": "The shortest distance between an atom of the substrate and one of the film.", "interface_dipole_eV": "How far joining raises the film's levels against the substrate's, from where a common vacuum level puts them."}, "search": ["the learned potential PET-MAD, with D3's dispersion, relaxed 32 placings, and has a work of separation of 0.22 J/m² for this one", "HfS₃ ends, before relaxing and in one cell of its face, in S₂, Hf at 1.6 Å, S at 2.5 Å", "ZnSe ends, before relaxing and in one cell of its face, in ZnSe, ZnSe at 2.0 Å"], "other_endings": [], "bonding": "shortest distance across 3.42 Å (Se–S, the film's atom first); contacts within 1.17 times their covalent radii and 0.7 Å of both atoms' shortest: none", "structure": {"cell_A": [[7.182, 0.0, 0.0], [0.0, 10.191, 0.0], [0.0, 0.0, 57.6]], "symbols": "S S Hf S S Hf S S S S Hf S S Hf S S S S Hf S S Hf S S S S Hf S S Hf S S S S Hf S S Hf S S S S Hf S S Hf S S S S Hf S S Hf S S S S Hf S S Hf S S S S Hf S S Hf S S S S Hf S S Hf S S S S Hf S S Hf S S S S Hf S S Hf S S Zn Se Zn Se Zn Se Zn Se Zn Se Zn Se Zn Se Zn Se Zn Se Zn Se Zn Se Zn Se Zn Se Zn Se Zn Se Zn Se Zn Se Zn Se Zn Se Zn Se Zn Se Zn Se Zn Se Zn Se Zn Se Zn Se Zn Se Zn Se Zn Se Zn Se", "substrate_atoms": 96, "positions_from_the_learned_potential_A": [[0.9, 4.94, 6.51], [0.89, 1.92, 6.52], [2.69, 0.88, 8.07], [2.69, 3.43, 8.97], [0.9, 0.87, 9.92], [0.9, 3.42, 10.82], [2.69, 2.38, 12.36], [2.69, 4.45, 12.38], [0.9, 1.02, 15.42], [0.9, 3.1, 15.43], [2.69, 2.05, 16.98], [2.69, 4.6, 17.88], [0.9, 2.05, 18.83], [0.9, 4.6, 19.73], [2.69, 3.56, 21.28], [2.69, 0.54, 21.3], [0.9, 2.2, 24.34], [0.9, 4.28, 24.35], [2.69, 3.23, 25.9], [2.7, 0.68, 26.8], [0.9, 3.23, 27.74], [0.9, 0.68, 28.65], [2.7, 4.8, 30.25], [2.69, 1.75, 30.18], [0.9, 10.03, 6.51], [0.89, 7.01, 6.52], [2.69, 5.97, 8.07], [2.69, 8.52, 8.97], [0.9, 5.97, 9.92], [0.9, 8.52, 10.82], [2.69, 7.48, 12.36], [2.69, 9.55, 12.38], [0.9, 6.12, 15.42], [0.9, 8.19, 15.43], [2.69, 7.15, 16.98], [2.69, 9.7, 17.88], [0.9, 7.15, 18.83], [0.9, 9.7, 19.73], [2.69, 8.65, 21.28], [2.69, 5.63, 21.3], [0.9, 7.3, 24.34], [0.9, 9.37, 24.35], [2.69, 8.33, 25.9], [2.69, 5.77, 26.78], [0.9, 8.33, 27.75], [0.9, 5.78, 28.63], [2.69, 9.87, 30.24], [2.71, 6.87, 30.1], [4.49, 4.94, 6.51], [4.48, 1.92, 6.52], [6.28, 0.88, 8.07], [6.28, 3.43, 8.97], [4.49, 0.87, 9.92], [4.49, 3.42, 10.82], [6.28, 2.38, 12.36], [6.28, 4.45, 12.38], [4.49, 1.02, 15.42], [4.49, 3.1, 15.43], [6.28, 2.05, 16.98], [6.28, 4.6, 17.88], [4.49, 2.05, 18.83], [4.49, 4.6, 19.73], [6.28, 3.56, 21.28], [6.28, 0.54, 21.3], [4.49, 2.2, 24.34], [4.49, 4.28, 24.35], [6.28, 3.23, 25.9], [6.28, 0.69, 26.8], [4.49, 3.23, 27.74], [4.49, 0.68, 28.66], [6.27, 4.69, 30.1], [6.29, 1.69, 30.24], [4.49, 10.03, 6.51], [4.48, 7.01, 6.52], [6.28, 5.97, 8.07], [6.28, 8.52, 8.97], [4.49, 5.97, 9.92], [4.49, 8.52, 10.82], [6.28, 7.48, 12.36], [6.28, 9.55, 12.38], [4.49, 6.12, 15.42], [4.49, 8.19, 15.43], [6.28, 7.15, 16.98], [6.28, 9.7, 17.88], [4.49, 7.15, 18.83], [4.49, 9.7, 19.73], [6.28, 8.65, 21.28], [6.28, 5.63, 21.3], [4.49, 7.3, 24.34], [4.49, 9.37, 24.35], [6.28, 8.33, 25.9], [6.29, 5.79, 26.79], [4.5, 8.33, 27.75], [4.49, 5.78, 28.63], [6.29, 9.81, 30.18], [6.29, 6.76, 30.27], [1.19, 3.04, 50.5], [3.27, 4.11, 51.09], [4.44, 3.29, 49.11], [6.79, 4.17, 49.06], [0.85, 3.28, 47.09], [0.82, 0.76, 47.12], [4.43, 3.29, 45.16], [6.79, 4.17, 45.16], [0.84, 3.29, 43.21], [0.8, 0.77, 43.21], [4.43, 3.29, 41.26], [6.79, 4.17, 41.26], [0.84, 3.29, 39.32], [0.8, 0.77, 39.31], [4.44, 3.28, 37.38], [6.8, 4.16, 37.37], [0.86, 3.28, 35.39], [0.8, 0.77, 35.42], [4.77, 3.04, 33.94], [6.88, 4.09, 33.41], [3.58, 6.43, 50.5], [5.67, 7.51, 51.09], [6.83, 6.68, 49.11], [2.0, 7.56, 49.06], [3.24, 6.68, 47.09], [3.21, 4.16, 47.12], [6.83, 6.69, 45.16], [2.0, 7.56, 45.16], [3.24, 6.69, 43.21], [3.2, 4.17, 43.21], [6.83, 6.69, 41.26], [2.0, 7.56, 41.26], [3.24, 6.69, 39.32], [3.2, 4.17, 39.31], [6.83, 6.68, 37.38], [2.01, 7.56, 37.37], [3.23, 6.68, 35.37], [3.21, 4.17, 35.41], [7.14, 6.44, 33.93], [2.04, 7.52, 33.43], [5.98, 9.83, 50.5], [0.88, 0.71, 51.09], [2.05, 10.08, 49.11], [4.4, 0.77, 49.06], [5.64, 10.08, 47.09], [5.6, 7.56, 47.12], [2.04, 10.08, 45.16], [4.39, 0.77, 45.16], [5.63, 10.08, 43.21], [5.59, 7.56, 43.21], [2.04, 10.08, 41.26], [4.39, 0.77, 41.26], [5.63, 10.08, 39.32], [5.59, 7.56, 39.31], [2.05, 10.08, 37.38], [4.41, 0.76, 37.36], [5.63, 10.08, 35.36], [5.58, 7.56, 35.41], [2.36, 9.85, 33.94], [4.46, 0.72, 33.4]], "relaxed_positions_A": [[0.9, 4.94, 6.51], [0.89, 1.92, 6.52], [2.69, 0.88, 8.07], [2.69, 3.43, 8.97], [0.9, 0.87, 9.92], [0.9, 3.42, 10.82], [2.69, 2.38, 12.36], [2.69, 4.45, 12.38], [0.9, 1.02, 15.42], [0.9, 3.1, 15.43], [2.69, 2.05, 16.98], [2.69, 4.6, 17.88], [0.9, 2.05, 18.83], [0.9, 4.6, 19.73], [2.69, 3.56, 21.28], [2.69, 0.54, 21.3], [0.9, 2.2, 24.34], [0.9, 4.28, 24.35], [2.69, 3.23, 25.9], [2.69, 0.68, 26.81], [0.9, 3.23, 27.76], [0.9, 0.69, 28.67], [2.69, 4.81, 30.29], [2.7, 1.76, 30.19], [0.9, 10.03, 6.51], [0.89, 7.01, 6.52], [2.69, 5.97, 8.07], [2.69, 8.52, 8.97], [0.9, 5.97, 9.92], [0.9, 8.52, 10.82], [2.69, 7.48, 12.36], [2.69, 9.55, 12.38], [0.9, 6.12, 15.42], [0.9, 8.19, 15.43], [2.69, 7.15, 16.98], [2.69, 9.7, 17.88], [0.9, 7.15, 18.83], [0.9, 9.7, 19.73], [2.69, 8.65, 21.28], [2.69, 5.63, 21.3], [0.9, 7.3, 24.34], [0.9, 9.37, 24.35], [2.69, 8.33, 25.9], [2.69, 5.77, 26.79], [0.89, 8.33, 27.76], [0.9, 5.78, 28.65], [2.69, 9.87, 30.27], [2.71, 6.88, 30.11], [4.49, 4.94, 6.51], [4.48, 1.92, 6.52], [6.28, 0.88, 8.07], [6.28, 3.43, 8.97], [4.49, 0.87, 9.92], [4.49, 3.42, 10.82], [6.28, 2.38, 12.36], [6.28, 4.45, 12.38], [4.49, 1.02, 15.42], [4.49, 3.1, 15.43], [6.28, 2.05, 16.98], [6.28, 4.6, 17.88], [4.49, 2.05, 18.83], [4.49, 4.6, 19.73], [6.28, 3.56, 21.28], [6.28, 0.54, 21.3], [4.49, 2.2, 24.34], [4.49, 4.28, 24.35], [6.28, 3.23, 25.9], [6.28, 0.69, 26.81], [4.48, 3.23, 27.76], [4.49, 0.68, 28.67], [6.27, 4.68, 30.11], [6.29, 1.69, 30.26], [4.49, 10.03, 6.51], [4.48, 7.01, 6.52], [6.28, 5.97, 8.07], [6.28, 8.52, 8.97], [4.49, 5.97, 9.92], [4.49, 8.52, 10.82], [6.28, 7.48, 12.36], [6.28, 9.55, 12.38], [4.49, 6.12, 15.42], [4.49, 8.19, 15.43], [6.28, 7.15, 16.98], [6.28, 9.7, 17.88], [4.49, 7.15, 18.83], [4.49, 9.7, 19.73], [6.28, 8.65, 21.28], [6.28, 5.63, 21.3], [4.49, 7.3, 24.34], [4.49, 9.37, 24.35], [6.28, 8.33, 25.9], [6.29, 5.79, 26.8], [4.49, 8.33, 27.76], [4.49, 5.78, 28.65], [6.28, 9.8, 30.19], [6.3, 6.75, 30.31], [1.19, 3.03, 50.5], [3.28, 4.11, 51.09], [4.44, 3.28, 49.11], [6.79, 4.16, 49.06], [0.85, 3.28, 47.09], [0.82, 0.76, 47.12], [4.44, 3.28, 45.16], [6.79, 4.16, 45.16], [0.85, 3.28, 43.21], [0.81, 0.77, 43.21], [4.44, 3.28, 41.27], [6.79, 4.16, 41.26], [0.85, 3.28, 39.32], [0.81, 0.77, 39.32], [4.44, 3.28, 37.39], [6.8, 4.16, 37.37], [0.86, 3.28, 35.39], [0.8, 0.77, 35.43], [4.77, 3.04, 33.97], [6.87, 4.1, 33.42], [3.59, 6.43, 50.5], [5.67, 7.5, 51.09], [6.84, 6.68, 49.11], [2.0, 7.56, 49.06], [3.25, 6.68, 47.09], [3.21, 4.16, 47.12], [6.83, 6.68, 45.16], [2.0, 7.56, 45.16], [3.24, 6.68, 43.21], [3.2, 4.16, 43.21], [6.83, 6.68, 41.27], [2.0, 7.56, 41.26], [3.24, 6.68, 39.32], [3.2, 4.16, 39.32], [6.83, 6.68, 37.39], [2.01, 7.55, 37.37], [3.23, 6.68, 35.38], [3.2, 4.17, 35.43], [7.13, 6.44, 33.95], [2.05, 7.51, 33.43], [5.98, 9.83, 50.5], [0.88, 0.71, 51.09], [2.05, 10.08, 49.11], [4.4, 0.76, 49.06], [5.64, 10.07, 47.09], [5.61, 7.55, 47.12], [2.04, 10.08, 45.16], [4.4, 0.77, 45.16], [5.63, 10.08, 43.21], [5.59, 7.56, 43.21], [2.04, 10.08, 41.27], [4.4, 0.77, 41.26], [5.63, 10.08, 39.32], [5.59, 7.56, 39.32], [2.05, 10.07, 37.39], [4.41, 0.76, 37.36], [5.63, 10.07, 35.37], [5.58, 7.56, 35.42], [2.37, 9.84, 33.96], [4.46, 0.72, 33.41]], "largest_force_eV_per_A": 0.016}, "run_times": ["structure search with the learned potential PET-MAD and D3 (156 atoms): 188 s on 16 vCPUs (AMD EPYC).", "r²SCAN+rVV10 potentials and edges of a bulk crystal in our DFT code, 2 runs (2 to 8 atoms): 5 to 7 s each on 16 vCPUs (Intel Xeon).", "HSE06 band edges of a bulk crystal in our DFT code, 2 runs (2 to 8 atoms): 6 to 13 s each on 16 vCPUs (AMD EPYC, Intel Xeon).", "r²SCAN+rVV10 relaxation of a slab in our DFT code, 3 runs (60 to 156 atoms): 51 to 328 s each on 16 vCPUs (Intel Xeon).", "r²SCAN+rVV10 single point of a slab in our DFT code, 3 runs (60 to 156 atoms): 54 to 181 s each on 16 vCPUs (AMD EPYC, Intel Xeon)."]}